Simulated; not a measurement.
{"solid": "Cu3P", "about": "A crystal that was tested as a rival to conductors in their atomic layer deposition. It may be unstable, or no solid at these temperatures. It was relaxed from 2 structures of databases, of which the lowest goes on, with no shaking. No other forms were searched, so this needn't be the lowest or the usual one.", "method": "Plane-wave PAW DFT, with no Hubbard U or spin–orbit coupling. rev-vdW-DF2 made the structures, and the other functionals are single points on those. Each energy had a search for lower electronic states, and is extrapolated to no smearing. optB88-vdW is close kin to rev-vdW-DF2, so their agreement shows little, and RPBE has no dispersion, which leaves layered and molecular crystals strained or unbound. Every functional's thermal terms come from rev-vdW-DF2's harmonic phonons (by phonopy), at a fixed volume, with no electronic, magnetic or configurational entropy. Melting, sublimation and other changes of phase are ignored.", "lab_check": "This sort of solid hasn't been checked against measurements here.", "formation_in_eV_an_atom": {"from": "solid Cu and black phosphorus", "static_energy": {"rev-vdW-DF2": -0.014, "r²SCAN+rVV10": -0.05, "optB88-vdW": 0.012, "RPBE": -0.032}, "agreement_on_that": "The methods do not agree on the sign, and range over 0.06 eV an atom, or 295% of their mean.", "enthalpy_at_298_K": {"rev-vdW-DF2": -0.016, "r²SCAN+rVV10": -0.052, "optB88-vdW": 0.01, "RPBE": -0.034}, "free_energy_at_200_°C": {"rev-vdW-DF2": -0.053, "r²SCAN+rVV10": -0.09, "optB88-vdW": -0.027, "RPBE": -0.072}, "free_energy_at_300_°C": {"rev-vdW-DF2": -0.061, "r²SCAN+rVV10": -0.098, "optB88-vdW": -0.036, "RPBE": -0.08}, "free_energy_at_400_°C": {"rev-vdW-DF2": -0.069, "r²SCAN+rVV10": -0.106, "optB88-vdW": -0.044, "RPBE": -0.088}}, "in_rev-vdW-DF2": {"space_group": "P6_3cm (185)", "volume_in_Å³_an_atom": 12.54, "shortest_distances_in_Å": {"Cu–Cu": 2.598, "Cu–P": 2.346}, "structure": {"cell": {"a_Å": 6.955, "b_Å": 6.955, "c_Å": 7.184, "alpha": 90.0, "beta": 90.0, "gamma": 120.0}, "fractional_positions": "Cu 0.0000 0.6154 0.9273; Cu 0.3846 0.0000 0.4273; Cu 0.6154 0.6154 0.4273; Cu 0.3846 0.3846 0.9273; Cu 0.6154 0.0000 0.9273; Cu 0.0000 0.3846 0.4273; Cu 0.6667 0.3333 0.6851; Cu 0.3333 0.6667 0.1851; Cu 0.6667 0.3333 0.1851; Cu 0.3333 0.6667 0.6851; Cu 0.0000 0.0000 0.8302; Cu 0.0000 0.0000 0.3302; Cu 0.0000 0.2714 0.0788; Cu 0.7286 0.0000 0.5788; Cu 0.2714 0.2714 0.5788; Cu 0.7286 0.7286 0.0788; Cu 0.2714 0.0000 0.0788; Cu 0.0000 0.7286 0.5788; P 0.0000 0.3309 0.7519; P 0.6691 0.0000 0.2519; P 0.3309 0.3309 0.2519; P 0.6691 0.6691 0.7519; P 0.3309 0.0000 0.7519; P 0.0000 0.6691 0.2519"}, "other_forms": [{"space_group": "P-3c1 (165)", "higher_by_eV_an_atom": 0.001}], "phonons": {"atoms_in_the_supercell": 72, "highest_in_cm⁻¹_with_no_LO–TO_splitting": 326, "zero_point_energy_in_eV_an_atom": 0.029, "entropy_at_298_K_in_J/K_a_mole_of_formula_units": 151.8}}, "run_times": ["rev-vdW-DF2 relaxation of a crystal, 2 runs (24 atoms): 15 to 19 s each on 16 vCPUs (AMD EPYC).", "rev-vdW-DF2 single point, with a search for lower electronic states, 2 runs (24 atoms): 37 to 43 s each on 16 vCPUs (AMD EPYC).", "r²SCAN+rVV10 single point, with a search for lower electronic states (24 atoms): 67 s on 16 vCPUs (AMD EPYC).", "optB88-vdW single point, with a search for lower electronic states (24 atoms): 44 s on 16 vCPUs (AMD EPYC).", "RPBE single point, with a search for lower electronic states (24 atoms): 29 s on 16 vCPUs (AMD EPYC).", "rev-vdW-DF2 forces for phonopy's finite displacements, in the DFT code (72 atoms): 652 s on 16 vCPUs (AMD EPYC)."]}